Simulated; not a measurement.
{"title": "Electromigration barriers: the divacancy in Al2La", "crystal": {"formula": "Al2La", "structure": "C15", "space group": "Fd-3m (227)", "r²SCAN conventional cell's edges in Å, and its angles": [8.134, 8.134, 8.134, 90.0, 90.0, 90.0]}, "method": "Plane-wave PAW DFT in our DFT code, in a periodic cell of 96 sites, at the perfect crystal's lattice at 0 K, with no spin–orbit coupling or zero-point energy. The learned potential PET-MAD proposed the starting structures, and gives none of the values. Structures and vibrations are r²SCAN's, without spin, with 0.25 eV of Gaussian smearing and k-points about 0.22 Å⁻¹ apart. Energies are single points on an interpolated mesh that is three times as fine, extrapolated from 0.15 eV of smearing to none, each with a search for lower electronic and magnetic states at 0.39 Å⁻¹. PBEsol and RPBE take those structures, scaled to their own volumes of the crystal. The smooth cutoff's middle is 360 eV in r²SCAN and 360 eV in the others. Each energy is corrected to zero pressure, by r²SCAN's stress and bulk modulus. The vibrations of the saddle of hop 4 and the saddle of hop 5 were run separately, in 15 minutes on an H100, and aren't among its listed runs.", "lab_check": "This method missed its lab check. The main method differed from the measured values of 12 energies of vacancies' formation and migration by 12% on average; 5 elements' activation energies of self-diffusion by 3% on average; 5 elements' diffusion coefficients at high temperatures by a factor of 6.9 on average (all too low); 7 tracers' activation energies in compounds by 27% on average (5 too high); and 4 tracers' diffusion coefficients in compounds by a factor of 110 on average (all too low). Those are in Al, Co, Cu, Mo, MoSi2, Ni2Si, Ni3Al, NiAl, TiAl and W, and we found no firm value for Ru, Rh or Ir. Only the compounds' tracers were outside our limits. Compounds were taken as exactly stoichiometric, though a slight excess of one element can move their energies by more than these misses.", "our_tests": "In r²SCAN, in five or six crystals of high symmetry, cells of over twice the size moved 24 single defects' formation energies by 2% on average (0.13 eV at most), and 10 vacancies' barriers by 2% (0.08 eV). One of those cells' 9 searches for an interstitial missed its lowest form, by 0.2 eV. Denser k-points moved such energies by under 1% on average, and prefactors by up to threefold. A second search, on another potential, repeated 20 of 20 defects' barriers, and VASP's single points differed on 13 by under 1% on average (0.04 eV at most). A search can still miss a lower form or route. ", "about": "As this defect travels it carries 1 Al atom the other way and 1 La atom the other way. A migration barrier is the highest saddle of the lowest route found on which the defect advances without end, over the lowest form that has the same atoms, which needn't lie on that route. How much it carries depends on its number too, so the activation energy adds its formation energy, with atoms taken from or given to the bulk. That is an effective energy at 300 °C, with the chemical potentials that the bulk's single defects set at the exact composition. Rates are from classical harmonic transition-state theory, with the forms in equilibrium with each other, and are poor for barriers under about 0.15 eV. All methods use r²SCAN's vibrations of all the free atoms, in which any mode under 1.0 THz counts as that, but for a saddle's unstable one. Diffusion is that of a walk on the listed hops. A hop with no prefactor of its own takes that of r²SCAN's limiting one, and a form with no vibrations of its own takes the entropy of r²SCAN's lowest. The walk's count of parallel paths can be threefold off. The temperatures stand for a working chip, an accelerated test and the hottest step in making its wiring, at zero pressure. The current's force isn't calculated here. Lengths are in Å, volumes in Å³, charges in e and moments in μB. Bader charges are rough, and are left out where the program found their basins unstable.", "search": {"about": "The potential tried hops of near atoms of either element into an empty site, and of two in a chain where one alone fell back. The defect had to stay within about 5 Å across, with at most three further misplaced atoms or empty sites. It sought no saddle over 7 eV. r²SCAN screened the likely hops by single points, and refined the lowest routes by climbing-image elastic bands.", "on the potential": {"forms": 35, "elastic bands": 68}, "in r²SCAN": {"single points": 14, "relaxations": 3, "elastic bands": 5}}, "effective formation energy of its lowest form, eV": {"r²SCAN": 2.5, "PBEsol": 2.71, "RPBE": 2.29, "spread": "0.42 eV, or 17% of their mean size"}, "binding energy of form 1 against its parts far apart (Al vacancy and La vacancy), in eV, positive if bound": {"r²SCAN": 0.25, "PBEsol": 0.23, "RPBE": 0.24}, "supercell": [[8.1341, 8.1341, 8.1341], [-8.1341, 8.1341, 8.1341], [8.1341, -8.1341, 8.1341]], "perfect crystal, in r²SCAN": {"Al": {"mean Bader charge": -0.55, "mean Bader volume": 21.9}, "La": {"mean Bader charge": 1.1, "mean Bader volume": 23.54}}, "forms, with energies over each method's lowest": [{"form": 1, "energy, eV": {"r²SCAN": 0.0, "PBEsol": 0.0, "RPBE": 0.0}, "in r²SCAN": {"parts": [{"part": "Al vacancy", "neighbours": {"Al": "2 at 2.92, 3 at 2.95, 1 at 3.04", "La": "2 at 3.16, 1 at 3.34, 2 at 3.36"}, "neighbours in the perfect cell": {"Al": "6 at 2.88", "La": "6 at 3.37"}, "neighbours' mean Bader charges": {"Al": -0.6, "La": 1.12}}, {"part": "La vacancy", "neighbours": {"La": "2 at 3.23, 2 at 3.26", "Al": "2 at 3.40, 2 at 3.41, 4 at 3.43, 2 at 3.45, 1 at 3.58"}, "neighbours in the perfect cell": {"Al": "12 at 3.37", "La": "4 at 3.52"}, "neighbours' mean Bader charges": {"La": 1.18, "Al": -0.55}}], "the parts' distances from each other": [3.37], "structure": {"elements, in order": "Al63La31", "positions": [[1.1038, 3.0784, 3.0826], [3.1634, 1.1734, 3.1632], [3.0825, 3.0783, 17.3722], [5.1262, 1.0649, 5.1262], [5.1267, 3.0626, 7.1651], [7.1519, 1.0499, 7.1519], [-0.9691, 11.1967, 13.2608], [5.0894, -3.0542, 9.1371], [5.0749, -1.0266, 11.1981], [7.128, -3.0605, 11.1851], [7.1251, -1.0297, 9.1475], [9.1528, 1.0333, 9.1528], [9.1159, 3.0081, 11.2152], [11.1787, 1.0428, 11.1785], [3.0811, 11.1422, 17.25], [13.1877, 1.06, 13.1876], [5.0625, -5.0501, 7.0659], [7.0671, -7.16, 7.0668], [-1.0681, 3.0841, 13.1966], [1.0267, 5.0839, 5.0807], [1.0022, 7.1231, 7.1334], [3.0378, 5.0896, 7.1455], [11.1645, -0.9828, 13.2149], [1.0166, 1.0093, 9.1424], [1.008, 3.0607, 11.1933], [3.0488, 1.0112, 11.2037], [3.0515, 3.0538, 9.1588], [5.0991, 5.0796, 9.1512], [5.1146, 7.1042, 11.1805], [7.0737, 5.0531, 11.2158], [7.0533, 7.0861, 9.0565], [5.0395, 0.9881, 13.2773], [5.045, 3.0161, 15.2811], [7.0568, 0.9874, 15.2819], [7.0788, 3.0261, 13.2485], [9.1156, 5.0775, 13.2344], [1.0124, -1.0128, 7.072], [3.0524, -3.0434, 7.0871], [3.0807, -0.9823, 5.1067], [-3.0339, 5.0774, 9.1155], [-3.0276, 7.1519, 11.215], [-1.0469, 5.0908, 11.1865], [-1.0619, 7.1212, 9.1465], [1.0085, 9.1434, 9.1507], [1.0248, 11.1879, 11.1857], [3.0697, 9.1455, 11.1831], [11.1935, 3.0608, 17.2764], [1.0028, 5.0801, 13.2235], [1.0133, 7.1045, 15.2593], [3.0507, 5.0737, 15.2623], [3.064, 7.1075, 13.2089], [5.1433, 9.1224, 13.1732], [-3.0197, 3.0261, 7.0785], [-0.9863, 0.9874, 7.0565], [-0.9872, 3.0162, 5.0446], [5.0807, 5.0838, 17.295], [5.0807, 7.1513, 19.2985], [7.1454, 5.0894, 19.3061], [7.1333, 7.1231, 17.2702], [1.0171, 13.2137, 13.2332], [-7.2116, 7.0859, 7.0533], [-5.0527, 5.0534, 7.0738], [3.0464, -1.0299, 13.2485], [4.1468, 4.1591, 4.1469], [6.0524, 6.0605, 6.0523], [8.2834, 4.2112, 8.2836], [8.1068, -0.0133, 12.2253], [10.1497, 2.0489, 14.2325], [3.9136, -3.9149, 3.9135], [6.0969, -2.0269, 6.097], [8.1506, -4.0905, 8.1505], [10.1686, -2.0298, 10.1687], [4.0623, 8.1559, 8.1259], [-2.04, 2.0212, 1.9997], [4.0388, 4.0394, 12.2294], [6.1142, 6.0943, 14.2171], [0.1828, -0.1116, 3.8496], [2.0375, 2.0294, 6.0908], [8.1186, 4.0486, 16.2782], [2.0333, -2.0304, 10.1626], [4.0819, 0.0188, 8.1561], [6.1063, 2.0323, 10.1804], [0.022, 8.1529, 12.2159], [2.0463, 10.1665, 14.2405], [-4.039, 4.0396, 4.0389], [-2.0511, 6.0941, 6.1142], [4.0911, 8.1208, 16.2407], [-2.0359, 2.049, 10.1496], [0.0101, 4.0486, 8.1185], [2.0285, 6.1038, 10.1674], [-0.0082, 0.0217, 12.1962], [2.0001, 2.0213, 14.2279], [-4.2839, 8.0229, 8.3165], [-2.0431, 10.1635, 10.1716]]}}}, {"form": 2, "energy, eV": {"r²SCAN": 0.21, "PBEsol": 0.18, "RPBE": 0.2}, "in r²SCAN": {"parts": ["Al vacancy", "La vacancy"], "the parts' distances from each other": [5.28]}}, {"form": 3, "energy, eV": {"r²SCAN": 0.28, "PBEsol": 0.26, "RPBE": 0.26}, "in r²SCAN": {"parts": ["Al vacancy", "La vacancy"], "the parts' distances from each other": [5.28]}}], "hops, with energies likewise": [{"hop": 1, "from form": 1, "to form": 1, "moves": ["La goes 2.93 Å along about ⟨-111⟩, from La's site to La's site"], "saddle, eV": {"r²SCAN": 0.38, "PBEsol": 0.41, "RPBE": 0.31}}, {"hop": 2, "from form": 3, "to form": 1, "moves": ["La goes 3.0 Å along about ⟨111⟩, from La's site to La's site"], "saddle, eV": {"r²SCAN": 0.87, "PBEsol": 0.91, "RPBE": 0.74}}, {"hop": 3, "from form": 1, "to form": 1, "moves": ["Al goes 3.01 Å along about ⟨110⟩, from Al's site to Al's site"], "saddle, eV": {"r²SCAN": 0.89, "PBEsol": 0.86, "RPBE": 0.8}, "r²SCAN Vineyard prefactor from form 1, THz": 11.0}, {"hop": 4, "from form": 1, "to form": 2, "moves": ["Al goes 2.95 Å along about ⟨101⟩, from Al's site to Al's site"], "saddle, eV": {"r²SCAN": 0.89, "PBEsol": 0.87, "RPBE": 0.8}, "r²SCAN Vineyard prefactor from form 1, THz": 4.5}, {"hop": 5, "from form": 1, "to form": 3, "moves": ["Al goes 2.95 Å along about ⟨011⟩, from Al's site to Al's site"], "saddle, eV": {"r²SCAN": 1.0, "PBEsol": 0.95, "RPBE": 0.88}, "r²SCAN Vineyard prefactor from form 1, THz": 6.6}], "directions": {"in any direction": {"the hops in one period of r²SCAN's route, each in some orientation and sense": [3, 1, 3, 1], "limiting hop": {"r²SCAN": 3, "PBEsol": 3, "RPBE": 4}, "migration barrier, eV": {"r²SCAN": 0.89, "PBEsol": 0.86, "RPBE": 0.8, "spread": "0.09 eV, or 10% of their mean size"}, "activation energy, with its formation, eV": {"r²SCAN": 3.38, "PBEsol": 3.58, "RPBE": 3.09, "spread": "0.48 eV, or 14% of their mean size"}, "r²SCAN migration volume": 3.4, "rates": {"r²SCAN unstable mode, i THz": 3.4, "r²SCAN Vineyard prefactor from form 1, in the fixed cell, THz": 11.0, "prefactor with thermal expansion, as used, THz": 22.0, "prefactor in a method with another limiting hop or lowest form, from r²SCAN's vibrations of those, with thermal expansion, as used, THz": {"RPBE": 12.0}, "log10 of the passages over one such saddle each way, per second, over the number of defects in the lowest form": {"100 °C": {"r²SCAN": 1.4, "PBEsol": 1.7, "RPBE": 2.3, "spread": 0.9}, "300 °C": {"r²SCAN": 5.5, "PBEsol": 5.7, "RPBE": 6.0, "spread": 0.5}, "400 °C": {"r²SCAN": 6.7, "PBEsol": 6.9, "RPBE": 7.1, "spread": 0.4}}}, "log10 of the defect's own diffusion coefficient at 300 °C, in cm²/s": {"r²SCAN": -9.9, "PBEsol": -9.7, "RPBE": -9.1}, "limiting saddle, in r²SCAN": {"moving atoms": [{"element": "Al", "off the straight line": 0.14, "neighbours": {"Al": "1 at 2.57, 1 at 2.63", "La": "1 at 3.18, 1 at 3.21"}}], "structure": {"elements, in order": "Al63La31", "positions": [[1.0756, 3.0454, 3.0868], [3.1135, 1.1145, 3.1601], [3.067, 3.0533, 17.366], [5.117, 1.0664, 5.1271], [5.1357, 3.09, 7.1623], [7.1515, 1.0726, 7.1586], [-0.9819, 11.2134, 13.2724], [5.092, -3.0541, 9.1265], [5.0975, -1.023, 11.1781], [7.1328, -3.0682, 11.1852], [7.1333, -1.022, 9.1457], [9.1438, 1.0585, 9.1497], [9.1167, 3.029, 11.2198], [11.1623, 1.0477, 11.1755], [3.0593, 11.1689, 17.2462], [13.1678, 1.0692, 13.1642], [5.0419, -5.042, 7.0492], [7.043, -7.043, 6.9242], [-1.0691, 3.1004, 13.1643], [1.033, 5.0805, 5.0871], [1.0268, 7.127, 7.1374], [3.0601, 5.0943, 7.1451], [11.1797, -0.9896, 13.2287], [1.0258, 1.0172, 9.1362], [1.0007, 3.0676, 11.1762], [3.058, 1.0076, 11.1813], [3.0675, 3.0699, 9.1683], [5.0809, 5.0672, 9.2319], [5.0888, 7.0586, 11.2209], [7.0197, 5.0206, 11.2943], [8.1993, 8.0691, 8.9827], [5.0548, 0.982, 13.2724], [5.0441, 2.9984, 15.2965], [7.0615, 0.9826, 15.2927], [7.0677, 3.0172, 13.2612], [9.1263, 5.0592, 13.255], [1.0222, -1.0223, 7.1085], [3.0489, -3.0489, 7.0922], [3.0749, -0.9921, 5.1208], [-3.0347, 5.0748, 9.112], [-3.029, 7.1516, 11.2197], [-1.0476, 5.1059, 11.1754], [-1.0585, 7.1245, 9.1497], [1.0221, 9.135, 9.1457], [1.023, 11.1708, 11.1781], [3.0682, 9.1355, 11.1851], [11.1883, 3.0421, 17.2607], [0.9897, 5.0885, 13.2287], [1.0071, 7.1074, 15.2714], [3.0398, 5.074, 15.2793], [3.0536, 7.1012, 13.2211], [5.1123, 9.13, 13.2033], [-3.029, 3.0289, 7.0792], [-0.9975, 0.9975, 7.0875], [-0.9959, 3.0218, 5.0691], [5.0643, 5.0667, 17.3025], [5.0665, 7.1335, 19.3102], [7.1267, 5.0762, 19.3154], [7.117, 7.1084, 17.2704], [1.0288, 13.176, 13.1902], [-7.0806, 7.0806, 6.8296], [-5.03, 5.03, 7.0117], [3.0922, -1.0287, 13.1902], [4.128, 4.1354, 4.1455], [6.1054, 6.116, 6.0724], [8.3008, 4.3564, 8.3349], [8.1114, -0.0153, 12.221], [10.1475, 2.0347, 14.234], [3.916, -3.9159, 3.9164], [6.0995, -2.0134, 6.0998], [8.1409, -4.1293, 8.1479], [10.1606, -2.0441, 10.17], [4.1296, 8.1273, 8.1479], [-2.0457, 2.0458, 2.0285], [3.999, 4.0063, 12.2795], [6.1033, 6.0946, 14.2311], [0.1112, -0.1112, 4.0288], [2.0396, 2.0308, 6.0969], [8.1095, 4.0397, 16.287], [2.04, -2.04, 10.1491], [4.0944, 0.0246, 8.1527], [6.1222, 2.0654, 10.1737], [0.0152, 8.1568, 12.221], [2.0307, 10.1696, 14.2494], [-4.0294, 4.0295, 4.016], [-2.0354, 6.1035, 6.1153], [4.0778, 8.1204, 16.2549], [-2.0486, 2.0486, 10.1418], [0.0138, 4.0563, 8.1207], [2.0442, 6.1077, 10.17], [-0.0254, 0.0254, 12.114], [2.0179, 2.0287, 14.2067], [-4.3564, 7.9674, 8.335], [-2.0654, 10.1461, 10.1737]]}}}}, "for reference, copper's vacancy, calculated alike": {"migration barrier, eV": {"r²SCAN": 0.81, "PBEsol": 0.82, "RPBE": 0.69}, "activation energy, with its formation, eV": {"r²SCAN": 1.96, "PBEsol": 2.07, "RPBE": 1.68}}, "run_times": ["r²SCAN relaxation of the crystal, and its stresses in each functional, in our DFT code (6 atoms): 45 s on 16 vCPUs (AMD EPYC).", "r²SCAN relaxation in our DFT code (96 atoms): 11 s on 16 vCPUs (AMD EPYC).", "r²SCAN single point, with a search for lower electronic states, in our DFT code, 9 runs (94 to 96 atoms): 12 to 15 s each on one H200.", "PBEsol single point, with a search for lower electronic states, in our DFT code, 9 runs (94 to 96 atoms): 10 to 16 s each on one H200.", "RPBE single point, with a search for lower electronic states, in our DFT code, 9 runs (94 to 96 atoms): 10 to 15 s each on one H200.", "r²SCAN vibrations in our DFT code, 4 runs (94 to 96 atoms): 12 to 257 s each on one H200.", "search for forms and paths on a learned potential (94 atoms): 448 s on 16 vCPUs (AMD EPYC).", "r²SCAN single points on proposed structures in our DFT code, 3 runs (94 atoms): 8 to 16 s each on one H200.", "r²SCAN relaxation in our DFT code, 3 runs (94 atoms): 7 to 8 s each on one H200.", "r²SCAN climbing-image elastic band in our DFT code, 5 runs (94 atoms): 16 to 19 s each on one H200."]}